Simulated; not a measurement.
{"formula": "NaCr2CmO8", "space_group": "I-4m2", "property": "altermagnetism and spin splitting", "method": {"name": "r²SCAN", "program": "dft", "known_error": "Its classing of a given order agreed with a second analysis for all 137 antiferromagnets in our tests, so it is as sure as the calculated order and structure."}, "notes": ["These values belong to the calculated collinear order, which may well not be the real one, and another order would have others.", "The values leave out spin–orbit coupling.", "The remaining notes are on the crystal's structure and ground state.", "Nearly all the compounds of Cm from which the hull is built are copies of like elements' compounds, so a missing competing phase is likelier than usual.", "The gap in r²SCAN is typically 20 to 30% too narrow, by our tests.", "With spin–orbit coupling a gap in r²SCAN is usually too narrow, so it needn't be nearer the real one than the gap without.", "r²SCAN can choose the wrong magnetic order, or give one to a crystal that really has none."], "values": {"is_altermagnet": false, "largest_spin_moment_within_a_sphere_μB": 6.42}, "structure": {"cell": {"a": 7.247, "c": 6.295}, "sites": [["Na", "2a", 0, 0, 0], ["Cr", "2b", 0, 0, 0.5], ["Cr", "2c", 0, 0.5, 0.25], ["Cm", "2d", 0, 0.5, 0.75], ["O", "8i", 0.1827, 0, 0.3464], ["O", "8i", 0.3227, 0, 0.9124]], "relaxed_in": "r²SCAN", "starting_structure": "a guess, made by putting other elements into another crystal's structure, with its cell estimated from like compounds, by learned potentials and a fit to DFT's volumes"}, "ground_state": {"method": "r²SCAN", "program": "dft", "energy_above_hull_meV_per_atom": 0, "magnetic_order": "antiferromagnetic"}, "notes_on_the_results": {"notes": ["In the calculated order, spins are opposed in half of the Cm–Cm pairs at 6.01 Å and in none at 6.29 Å. The real crystal's pattern can be another.", "It isn't an altermagnet, since a translation takes one spin's atoms to the other's, which makes the two spins' bands the same at every k-point. None of the orders that were searched is one."]}}